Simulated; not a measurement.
{"series": "The 180° wall on (100), with the tetragonal pattern reversed and the polar layers in register, moving so that the threefold oxygens pass through the cations' plane, into the next tetrahedron along c, with a vacancy of O, with a charge of +1, at (0.25, 0.75, 0.25) of the non-polar parent's cell, in a supercell of 192 sites", "what_changes": "the crystal", "about": "These values are gathered from the members' own records, and the series may have further members that aren't given here. A pair of members is compared in the methods that have both. The methods disagree on it if two put it in opposite orders, each by more than any stated margin, and it's otherwise too close to tell if one is within that margin. Signs are counted likewise. A percentage is null where the mean size is within the margin. Agreement between methods doesn't show that they're right.", "quantities": [{"quantity": "the defect's binding energy to the wall, in eV", "methods_and_checks": ["Plane-wave PAW DFT at 0 K in the DFT code. The structures are r²SCAN+rVV10's, and the other methods are single points on those, scaled to their own lattices. No measured binding energy was found. In cells of 1.5 to 2.25 times the area, those of 54 cases in wurtzites changed on average by 7% of their mean size (one more took another form), three in PbTiO₃ by 27% and nine in HfO₂ by 23%."], "members": [{"member": "HfO₂", "note": "From 1 of its places all or part of the flat wall leant or moved, as it relaxed or in the search for lower forms.", "r²SCAN+rVV10": 0.571, "r²SCAN": 0.596, "PBEsol": 0.557, "LDA": 0.564, "HSE06": 0.615}, {"member": "Hf₀.₅Zr₀.₅O₂ (ordered, in planes that alternate along c)", "note": "At 1 of its places the flat wall was no minimum, and all or part of it moved with no barrier.", "r²SCAN+rVV10": 0.528, "r²SCAN": 0.553, "PBEsol": 0.527, "LDA": 0.534, "HSE06": 0.58}], "agreement": {"margin": 0.02, "all methods": {"on_each_member's_sign": {"agree": 2, "disagree": 0}, "on_each_pair's_order": {"agree": 1, "disagree": 0}}, "r²SCAN against r²SCAN+rVV10": {"on_each_member's_sign": {"agree": 2, "disagree": 0}, "on_each_pair's_order": {"agree": 1, "disagree": 0}, "mean_difference": 0.025, "mean_absolute_difference_as_percent_of_the_mean_size": 4.5, "mean_absolute_difference_in_changes_between_members_as_percent_of_their_mean_size": 0.0}, "PBEsol against r²SCAN+rVV10": {"on_each_member's_sign": {"agree": 2, "disagree": 0}, "on_each_pair's_order": {"agree": 1, "disagree": 0}, "mean_difference": -0.0075, "mean_absolute_difference_as_percent_of_the_mean_size": 1.4, "mean_absolute_difference_in_changes_between_members_as_percent_of_their_mean_size": 30.2}, "LDA against r²SCAN+rVV10": {"on_each_member's_sign": {"agree": 2, "disagree": 0}, "on_each_pair's_order": {"agree": 1, "disagree": 0}, "mean_difference": -0.0005, "mean_absolute_difference_as_percent_of_the_mean_size": 1.2, "mean_absolute_difference_in_changes_between_members_as_percent_of_their_mean_size": 30.2}, "HSE06 against r²SCAN+rVV10": {"on_each_member's_sign": {"agree": 2, "disagree": 0}, "on_each_pair's_order": {"agree": 1, "disagree": 0}, "mean_difference": 0.048, "mean_absolute_difference_as_percent_of_the_mean_size": 8.7, "mean_absolute_difference_in_changes_between_members_as_percent_of_their_mean_size": 18.6}}}, {"quantity": "the highest climb to pass the defect, in the harder direction, less the clean wall's barrier, in eV", "methods_and_checks": ["Plane-wave PAW DFT at 0 K in the DFT code. The structures are r²SCAN+rVV10's, and the other methods are single points on those, scaled to their own lattices. These barriers are for a periodic cell, and none has been checked against a measurement. In AlN eight defects' effects on one changed by 100% of their mean size, on average, in a cell of twice the area."], "members": [{"member": "HfO₂", "note": "From 1 of its places all or part of the flat wall leant or moved, as it relaxed or in the search for lower forms. Switching carries the defect along, and a wall that leaves it behind wasn't calculated.", "r²SCAN+rVV10": 0.603, "r²SCAN": 0.626, "PBEsol": 0.59, "LDA": 0.6, "HSE06": 0.647}, {"member": "Hf₀.₅Zr₀.₅O₂ (ordered, in planes that alternate along c)", "note": "At 1 of its places the flat wall was no minimum, and all or part of it moved with no barrier. Switching carries the defect along, and a wall that leaves it behind wasn't calculated.", "r²SCAN+rVV10": 0.57, "r²SCAN": 0.595, "PBEsol": 0.572, "LDA": 0.581, "HSE06": 0.625}], "agreement": {"margin": 0.02, "all methods": {"on_each_member's_sign": {"agree": 2, "disagree": 0}, "on_each_pair's_order": {"agree": 0, "disagree": 0, "too_close_to_tell": 1}}, "r²SCAN against r²SCAN+rVV10": {"on_each_member's_sign": {"agree": 2, "disagree": 0}, "on_each_pair's_order": {"agree": 1, "disagree": 0}, "mean_difference": 0.024, "mean_absolute_difference_as_percent_of_the_mean_size": 4.1, "mean_absolute_difference_in_changes_between_members_as_percent_of_their_mean_size": 6.1}, "PBEsol against r²SCAN+rVV10": {"on_each_member's_sign": {"agree": 2, "disagree": 0}, "on_each_pair's_order": {"agree": 0, "disagree": 0, "too_close_to_tell": 1}, "mean_difference": -0.0055, "mean_absolute_difference_as_percent_of_the_mean_size": 1.3, "mean_absolute_difference_in_changes_between_members_as_percent_of_their_mean_size": 45.5}, "LDA against r²SCAN+rVV10": {"on_each_member's_sign": {"agree": 2, "disagree": 0}, "on_each_pair's_order": {"agree": 0, "disagree": 0, "too_close_to_tell": 1}, "mean_difference": 0.004, "mean_absolute_difference_as_percent_of_the_mean_size": 1.2, "mean_absolute_difference_in_changes_between_members_as_percent_of_their_mean_size": 42.4}, "HSE06 against r²SCAN+rVV10": {"on_each_member's_sign": {"agree": 2, "disagree": 0}, "on_each_pair's_order": {"agree": 1, "disagree": 0}, "mean_difference": 0.0495, "mean_absolute_difference_as_percent_of_the_mean_size": 8.4, "mean_absolute_difference_in_changes_between_members_as_percent_of_their_mean_size": 33.3}}}]}